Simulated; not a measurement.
{"property": "structure and energy of a dislocation's core", "host": "InN", "host_structure": "wurtzite", "dislocation": "threading screw (c-type) dislocation", "burgers_vector": "[0001], 5.72 Å long", "line": "[0001]", "form": "another bonding, which relaxed from the start 'double 6 ring, with its middle columns unbonded', split or spread over 7 Å (rings as seen along the line)", "series": "The threading screw (c-type) dislocation by host and by form, and the dislocations of InN.", "cell": "A periodic cell of 336 atoms, 5.7 Å long along the line, has two straight dislocations of opposite sign. Each lies 21 Å from the nearest other, and the cell was strained to cancel its mean stress, except along the line.", "method": "Plane-wave PAW DFT, at 0 K, with no vibrations or spin–orbit coupling. Every run has a cutoff of 330 eV (the middle of its fade, and below the program's default for many elements) and Gaussian smearing of 0.01 eV. r²SCAN relaxed the structures, at its own lattice. The values in HSE06 and LAK are single points on those, scaled for LAK to its own volume. Each supercell's energy follows the DFT code's search for lower electronic states, magnetic ones included. Forces are under 0.005 eV/Å on a 1×1×2 k-mesh that is shifted by a quarter step. The final energies and bands are on Γ-centred meshes, of 1×1×8 in r²SCAN and LAK, and 1×1×4 in HSE06.", "search": "Classical potentials, fitted to other crystals of this sort or to this one, relaxed 2378 starts from elasticity, some after heating. DFT relaxed 4 of their low or well-known forms. The learned potential PET-MAD then relaxed 480 random leaps from the lowest, and DFT relaxed 5 of its other forms. Only neutral, stoichiometric cells of this period were tried.", "definition": "Energies are for each Å of one dislocation, as the mean of the two. The excess is over the same atoms in the perfect crystal, and depends on this cell. The core's energy is that less the array's anisotropic elastic energy, such that a lone dipole of width d along x has 2 E_core + 2 K ln(d/b). So it depends on the choice of b as the core's radius. The excess volume is the cell's over the crystal's for the same atoms, at the crystal's length along the line. It includes the change that would cancel the relaxation's leftover stress, by linear elasticity. Forms are compared by the core's energy, with r²SCAN's elastic energies in every method.", "known_errors": "This kind of calculation missed its check against measurements. Only 4 of 11 HSE06 level depths were within a factor of 1.5 (median error 61%), and those of partials in CdTe, ZnSe and GaN, which charge each other in these cells, were 680–850% too deep. r²SCAN matched 9 of 11 imaged forms, no better than guessing, missing AlN's edge and GaN's mixed core. Two spacings in CdTe were 1% and 11% too wide. Energies and bond lengths are unchecked. For the lowest forms of 12 partials and Lomer dislocations, a cell with 1.8 times the atoms changed the core's energy by 0.005 eV/Å (2%) on average, and the array's HSE06 gap by 0.05 eV (5%). Split and metallic cores can change several times as much. In 19 random cases, twice as many leaps from another seed found a lower form twice, by up to 0.015 eV/Å (4%), and once missed the first search's, by 0.07 eV/Å (12%). In 58 tests of r²SCAN, PBEsol and RPBE on small cells, these settings gave forces within 0.5% of those at 600 eV with the default cores.", "doubts": ["Some of these results are doubtful; see the notes after them."], "excess_energy_eV_per_ang": {"r²SCAN": 2.298, "HSE06": 2.426, "LAK": 2.403}, "agreement": "They span 0.128 eV/Å, or 5% of their mean size.", "in_r²SCAN": {"core_energy_eV_per_ang": 1.716, "elastic_energy_eV_per_ang": 0.582, "prefactor_K_eV_per_ang": 0.824, "excess_volume_ang3_per_ang": -0.3, "crystal": {"lattice_ang": {"a": 3.548, "c": 5.722}, "stiffness_GPa": {"C11": 223, "C12": 110, "C13": 91, "C33": 228, "C44": 51}}}, "forms": {"energy_over_r²SCAN's_lowest_form_eV_per_ang": {"a bonding that the learned potential proposed, split or spread over 7 Å": {"r²SCAN": 0.0, "HSE06": 0.0, "LAK": 0.0}, "another bonding, which relaxed from the start 'double 6 ring, with bonds between like atoms', split or spread over 7 Å (rings as seen along the line)": {"r²SCAN": 0.03, "HSE06": 0.043, "LAK": 0.03}, "another bonding, which relaxed from the start 'double 6 ring, with its middle columns unbonded', split or spread over 7 Å (rings as seen along the line)": {"r²SCAN": 0.031, "HSE06": 0.045, "LAK": 0.03}, "double 6 ring, with its middle columns unbonded (rings as seen along the line)": {"r²SCAN": 0.43, "HSE06": 0.469, "LAK": 0.414}}, "agreement": "No method puts another form more than 0.005 eV/Å below r²SCAN's lowest.", "starts_that_gave_no_form_of_their_own": {"single 6 ring": "It became like the form: double 6 ring, with its middle columns unbonded (rings as seen along the line)."}}, "Kohn_Sham_levels": {"about": "In eV above the perfect crystal's valence edge, as the potential at the atoms farthest from the cores places it, and at the mesh's k-points. They include the shifts from the array's strain. Where has_gap is false, bands overlap or are partly filled. bands has up to four filled and four empty ones that reach into the gap (in a magnetic cell each is one spin's), each as its lowest and highest level, its filling, and at its end nearest mid-gap its shares within 2.3 bonds of each core (where an even spread gives 0.08).", "r²SCAN": {"crystal's_gap": 0.08, "highest_filled_level": 0.99, "lowest_empty_level": 0.97, "has_gap": false, "sum_of_the_moments'_sizes_muB": 0.45}, "HSE06": {"crystal's_gap": 0.68, "highest_filled_level": 1.43, "lowest_empty_level": 1.49, "has_gap": false, "sum_of_the_moments'_sizes_muB": 0.78, "bands": [[0.81, 1.32, 1.0, 0.78, 0.17], [0.81, 1.8, 0.75, 0.92, 0.02], [0.92, 1.33, 1.0, 0.17, 0.79], [0.94, 2.54, 0.25, 0.28, 0.63], [1.19, 1.82, 0.75, 0.02, 0.92], [1.2, 2.66, 0.25, 0.02, 0.83]]}, "LAK": {"crystal's_gap": 0.23, "highest_filled_level": 1.08, "lowest_empty_level": 1.07, "has_gap": false, "sum_of_the_moments'_sizes_muB": 0.97}}, "structure_in_r²SCAN": {"about": "z is along the line, and y normal to {1-100}. The atoms nearest to a core are given as element, x, y and z in Å from its middle, and Löwdin charge in e (less the cell's mean). Atoms count as bonded within 1.2 times the crystal's bond, and like ones that share no unlike neighbour within 1.22 times their covalent radii's sum and 1.4 bonds (1.5 if both lack a neighbour).", "cell_ang": [[19.45, -21.54, 2.87], [23.03, 21.54, -2.85], [0.0, 0.0, 5.72]], "one of the two cores": {"period_ang": 5.72, "in_5.72_ang_of_line": {"rings_of_3_4_5_or_7_atoms": {"5": 4, "7": 16}, "atoms_without_their_four_usual_neighbours": {"In bonded to 1 In and 4 N": 2, "In bonded to 2 In and 2 N": 2, "N bonded to 2 In and 1 N": 2}}, "shortest_and_longest_bonds_ang": {"In–N": [2.11, 2.58], "In–In": [2.71, 2.81], "N–N": [1.18, 1.18]}, "least_and_greatest_bond_angle_deg": [66, 140], "least_and_greatest_Voronoi_volume_percent_over_the_crystal's": [-5.2, 16.8], "atoms": ["N 0.06 -0.56 4.24 -0.16", "N -0.07 0.61 4.21 -0.16", "In -0.21 -1.34 1.40 0.41", "In 0.23 1.34 1.40 0.42", "In -1.77 -2.14 3.57 0.68", "N -1.82 2.10 1.41 -0.87", "N 1.85 -2.10 1.42 -0.87", "In 1.80 2.15 3.58 0.68", "N -1.68 -2.27 0.01 -0.86", "N 1.70 2.27 0.01 -0.86", "In -1.93 2.15 5.00 0.86", "In 1.95 -2.15 5.00 0.86", "In -3.46 1.00 2.54 0.87", "In 3.48 -0.99 2.54 0.87", "In -3.49 -1.09 0.23 0.87", "N -3.57 0.85 4.74 -0.87", "N -3.48 -1.16 2.41 -0.87", "In 3.51 1.10 0.24 0.87", "N 3.59 -0.85 4.74 -0.87", "N 3.50 1.16 2.42 -0.87"]}}, "notes_on_the_results": {"doubts": ["In r²SCAN this cell has little or no gap, so its energy and structure may depend on the few k-points along the line, and a hybrid's gap or moments there can be false.", "A core is split or spread over 7 Å, so its parts lie nearer to the other dislocation than its middle does, and its energy depends on this cell more than a compact one's."]}, "run_times": ["r²SCAN relaxations of a clean dipole's atoms and cell, in the DFT code, 6 runs (336 atoms): 1,247 to 4,908 s each on 16 vCPUs (AMD EPYC).", "r²SCAN single point of a clean dipole, with a search for lower electronic states, in the DFT code (336 atoms): 79 s on one H200.", "HSE06 single point of a clean dipole, with a search for lower electronic states, in the DFT code (336 atoms): 110 s on one H200.", "LAK single point of a clean dipole, with a search for lower electronic states, in the DFT code (336 atoms): 86 s on one H100.", "a search for other forms of the cores, with the learned potential PET-MAD, 3 runs (336 atoms): 500 to 1,368 s each on 16 vCPUs (AMD EPYC, Intel Xeon).", "r²SCAN single point of the perfect supercell, with a search for lower electronic states, in the DFT code (336 atoms): 31 s on one H200.", "HSE06 single point of the perfect supercell, with a search for lower electronic states, in the DFT code (336 atoms): 42 s on one H200.", "LAK single point of the perfect supercell, with a search for lower electronic states, in the DFT code (336 atoms): 34 s on one H200."]}